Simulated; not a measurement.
{"series": "Ideal strengths of cubic perovskite BaSnO3", "what_changes": "the load", "about": "These values are gathered from the members' own records, and the series may have further members that aren't given here. A pair of members is compared in the methods that have both. The methods disagree on it if two put it in opposite orders, each by more than any stated margin, and it's otherwise too close to tell if one is within that margin. Signs are counted likewise. A percentage is null where the mean size is within the margin. Agreement between methods doesn't show that they're right.", "quantities": [{"quantity": "the peak stress, in GPa", "methods_and_checks": [{"for": ["tension along [1 0 0]", "tension along [1 1 0]", "tension along [1 1 1]"], "about": "The ideal strength is the first peak of the true stress against the engineering strain, along a path that keeps the cell's periodicity and the symmetry that the load leaves. It is an upper bound for a crystal with no defects, and real ones usually fail far below it. Each functional followed its own path in VASP 6.6.1 (a patched build), but any value of HSE06's is an estimate from a single point. On the cases calculated so far, the main method missed its check against published measurements, most of them taken from abstracts or at second hand: the limit in tension should be at least the strength of the best whiskers, nanowires and sheets, and was 2.4 times that at the median of 31 axes. But it was over 10% below in 5, mostly fcc metals along [1 1 0], whose measurements are themselves doubtful. Over all, the order was right in 84% of the pairs whose measurements differ by over 30%."}, {"for": ["shear on (0 0 1) along [1 0 0]", "shear on (0 0 1) along [1 1 0]", "shear on (1 1 0) along [1 -1 0]"], "about": "The ideal strength is the first peak of the true stress against the engineering strain, along a path that keeps the cell's periodicity and the symmetry that the load leaves. It is an upper bound for a crystal with no defects, and real ones usually fail far below it. Each functional followed its own path in VASP 6.6.1 (a patched build), but any value of HSE06's is an estimate from a single point. On the cases calculated so far, the main method missed its check against published measurements, most of them taken from abstracts or at second hand: a crystal's lowest limit in shear differed from the stress at an indenter's first pop-in by 38% (1.9 GPa) at the median of 22 crystals, and was the higher in 12, and the order was right in 83% of the pairs whose measurements differ by over 30%."}], "members": [{"member": "tension along [1 0 0]", "note": "In r²SCAN the path becomes unstable at about 5.0% strain and 9.77 GPa, which is 48% of its highest stress, by a soft phonon at q = (0, 0.5, 0.5). Beyond that the crystal would leave this path. It may fail there, or turn into a less symmetric form that carries more, which wasn't followed.", "r2SCAN": 20.3, "PBEsol": 19.7, "RPBE": 14.8, "HSE06": 19.6}, {"member": "tension along [1 1 0]", "note": "In r²SCAN the path becomes unstable at about 10.5% strain and 21.6 GPa, which is 53% of its highest stress, by a soft phonon at q = (0.5, 0.5, 0). Beyond that the crystal would leave this path. It may fail there, or turn into a less symmetric form that carries more, which wasn't followed. At the highest stress, r²SCAN has a state with moments of up to 0.1 μB that is 1.7 meV an atom lower. On the same structure its stress is about 39.7 GPa, against 40.4 without spin.", "r2SCAN": 40.4, "PBEsol": 37.1, "RPBE": 30.0, "HSE06": 44.7}, {"member": "tension along [1 1 1]", "note": "In r²SCAN the path becomes unstable at about 10.2% strain and 21.3 GPa, which is 55% of its highest stress, by a soft phonon at q = (0, 0.5, 0.5). Beyond that the crystal would leave this path. It may fail there, or turn into a less symmetric form that carries more, which wasn't followed.", "r2SCAN": 38.9, "PBEsol": 35.2, "RPBE": 28.8, "HSE06": 43.0}, {"member": "shear on (0 0 1) along [1 0 0]", "note": "In r²SCAN the path becomes unstable at about 16.2% strain and 17.1 GPa, which is 65% of its highest stress, by a soft phonon at q = (0.5, 0, 0.5). Beyond that the crystal would leave this path. It may fail there, or turn into a less symmetric form that carries more, which wasn't followed.", "r2SCAN": 26.4, "PBEsol": 24.3, "RPBE": 19.9, "HSE06": 26.4}, {"member": "shear on (0 0 1) along [1 1 0]", "note": "In r²SCAN the path becomes unstable at about 18.2% strain and 18.7 GPa, which is 68% of its highest stress, by a soft phonon at q = (0.5, 0.5, 0). Beyond that the crystal would leave this path. It may fail there, or turn into a less symmetric form that carries more, which wasn't followed.", "r2SCAN": 27.3, "PBEsol": 25.5, "RPBE": 21.1, "HSE06": 27.9}, {"member": "shear on (1 1 0) along [1 -1 0]", "note": "In r²SCAN the path becomes unstable at about 7.1% strain and 6.97 GPa, which is 37% of its highest stress, by a soft phonon at q = (0, 0.5, 0.5). Beyond that the crystal would leave this path. It may fail there, or turn into a less symmetric form that carries more, which wasn't followed.", "r2SCAN": 19.0, "PBEsol": 18.5, "RPBE": 14.0, "HSE06": 18.5}], "agreement": {"margin": 0.2, "all methods": {"on_each_member's_sign": {"agree": 6, "disagree": 0}, "on_each_pair's_order": {"agree": 15, "disagree": 0}}, "PBEsol against r2SCAN": {"on_each_member's_sign": {"agree": 6, "disagree": 0}, "on_each_pair's_order": {"agree": 15, "disagree": 0}, "mean_difference": -2.0, "mean_absolute_difference_as_percent_of_the_mean_size": 7.0, "mean_absolute_difference_in_changes_between_members_as_percent_of_their_mean_size": 14.9}, "RPBE against r2SCAN": {"on_each_member's_sign": {"agree": 6, "disagree": 0}, "on_each_pair's_order": {"agree": 15, "disagree": 0}, "mean_difference": -7.28, "mean_absolute_difference_as_percent_of_the_mean_size": 25.4, "mean_absolute_difference_in_changes_between_members_as_percent_of_their_mean_size": 25.1}, "HSE06 against r2SCAN": {"on_each_member's_sign": {"agree": 6, "disagree": 0}, "on_each_pair's_order": {"agree": 15, "disagree": 0}, "mean_difference": 1.3, "mean_absolute_difference_as_percent_of_the_mean_size": 5.9, "mean_absolute_difference_in_changes_between_members_as_percent_of_their_mean_size": 24.1}}}, {"quantity": "the strain at the peak, in per cent", "methods_and_checks": [{"for": ["tension along [1 0 0]", "tension along [1 1 0]", "tension along [1 1 1]"], "about": "The ideal strength is the first peak of the true stress against the engineering strain, along a path that keeps the cell's periodicity and the symmetry that the load leaves. It is an upper bound for a crystal with no defects, and real ones usually fail far below it. Each functional followed its own path in VASP 6.6.1 (a patched build), but any value of HSE06's is an estimate from a single point. On the cases calculated so far, the main method missed its check against published measurements, most of them taken from abstracts or at second hand: the limit in tension should be at least the strength of the best whiskers, nanowires and sheets, and was 2.4 times that at the median of 31 axes. But it was over 10% below in 5, mostly fcc metals along [1 1 0], whose measurements are themselves doubtful. Over all, the order was right in 84% of the pairs whose measurements differ by over 30%."}, {"for": ["shear on (0 0 1) along [1 0 0]", "shear on (0 0 1) along [1 1 0]", "shear on (1 1 0) along [1 -1 0]"], "about": "The ideal strength is the first peak of the true stress against the engineering strain, along a path that keeps the cell's periodicity and the symmetry that the load leaves. It is an upper bound for a crystal with no defects, and real ones usually fail far below it. Each functional followed its own path in VASP 6.6.1 (a patched build), but any value of HSE06's is an estimate from a single point. On the cases calculated so far, the main method missed its check against published measurements, most of them taken from abstracts or at second hand: a crystal's lowest limit in shear differed from the stress at an indenter's first pop-in by 38% (1.9 GPa) at the median of 22 crystals, and was the higher in 12, and the order was right in 83% of the pairs whose measurements differ by over 30%."}], "members": [{"member": "tension along [1 0 0]", "note": "In r²SCAN the path becomes unstable at about 5.0% strain and 9.77 GPa, which is 48% of its highest stress, by a soft phonon at q = (0, 0.5, 0.5). Beyond that the crystal would leave this path. It may fail there, or turn into a less symmetric form that carries more, which wasn't followed.", "r2SCAN": 22.5, "PBEsol": 22.5, "RPBE": 22.5}, {"member": "tension along [1 1 0]", "note": "In r²SCAN the path becomes unstable at about 10.5% strain and 21.6 GPa, which is 53% of its highest stress, by a soft phonon at q = (0.5, 0.5, 0). Beyond that the crystal would leave this path. It may fail there, or turn into a less symmetric form that carries more, which wasn't followed. At the highest stress, r²SCAN has a state with moments of up to 0.1 μB that is 1.7 meV an atom lower. On the same structure its stress is about 39.7 GPa, against 40.4 without spin.", "r2SCAN": 35.0, "PBEsol": 32.5, "RPBE": 32.5}, {"member": "tension along [1 1 1]", "note": "In r²SCAN the path becomes unstable at about 10.2% strain and 21.3 GPa, which is 55% of its highest stress, by a soft phonon at q = (0, 0.5, 0.5). Beyond that the crystal would leave this path. It may fail there, or turn into a less symmetric form that carries more, which wasn't followed.", "r2SCAN": 35.0, "PBEsol": 32.5, "RPBE": 30.0}, {"member": "shear on (0 0 1) along [1 0 0]", "note": "In r²SCAN the path becomes unstable at about 16.2% strain and 17.1 GPa, which is 65% of its highest stress, by a soft phonon at q = (0.5, 0, 0.5). Beyond that the crystal would leave this path. It may fail there, or turn into a less symmetric form that carries more, which wasn't followed.", "r2SCAN": 31.5, "PBEsol": 31.5, "RPBE": 29.9}, {"member": "shear on (0 0 1) along [1 1 0]", "note": "In r²SCAN the path becomes unstable at about 18.2% strain and 18.7 GPa, which is 68% of its highest stress, by a soft phonon at q = (0.5, 0.5, 0). Beyond that the crystal would leave this path. It may fail there, or turn into a less symmetric form that carries more, which wasn't followed.", "r2SCAN": 33.2, "PBEsol": 35.0, "RPBE": 31.5}, {"member": "shear on (1 1 0) along [1 -1 0]", "note": "In r²SCAN the path becomes unstable at about 7.1% strain and 6.97 GPa, which is 37% of its highest stress, by a soft phonon at q = (0, 0.5, 0.5). Beyond that the crystal would leave this path. It may fail there, or turn into a less symmetric form that carries more, which wasn't followed.", "r2SCAN": 31.5, "PBEsol": 31.5, "RPBE": 31.5}], "agreement": {"margin": 2.0, "all methods": {"on_each_member's_sign": {"agree": 6, "disagree": 0}, "on_each_pair's_order": {"agree": 5, "disagree": 0, "too_close_to_tell": 10}}, "PBEsol against r2SCAN": {"on_each_member's_sign": {"agree": 6, "disagree": 0}, "on_each_pair's_order": {"agree": 5, "disagree": 0, "too_close_to_tell": 10}, "mean_difference": -0.533, "mean_absolute_difference_as_percent_of_the_mean_size": 3.6, "mean_absolute_difference_in_changes_between_members_as_percent_of_their_mean_size": 38.8}, "RPBE against r2SCAN": {"on_each_member's_sign": {"agree": 6, "disagree": 0}, "on_each_pair's_order": {"agree": 6, "disagree": 0, "too_close_to_tell": 9}, "mean_difference": -1.8, "mean_absolute_difference_as_percent_of_the_mean_size": 5.7, "mean_absolute_difference_in_changes_between_members_as_percent_of_their_mean_size": 43.6}}}]}